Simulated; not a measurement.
{"series": "Paramagnetic interstitials in β-Ga₂O₃, at the charge +2", "what_changes": "what is there (a small v is a vacancy)", "about": "These values are gathered from the members' own records, and the series may have further members that aren't given here. A pair of members is compared in the methods that have both. The methods disagree on it if two put it in opposite orders, each by more than any stated margin, and it's otherwise too close to tell if one is within that margin. Signs are counted likewise. A percentage is null where the mean size is within the margin. Agreement between methods doesn't show that they're right.", "quantities": [{"quantity": "the principal hyperfine coupling of ⁶⁹Ga, for the shell and along the axis where it's largest in HSE06, in MHz", "methods_and_checks": ["These are calculated by DFT in VASP, in HSE06, a dielectric-dependent PBE0, r²SCAN and PBEsol, all at HSE06's static structure, with no spin–orbit coupling. Even in the hybrids, a small isotropic part can be off by tens of per cent or more for that reason, as each record's tests on radicals show. Each cell has one k-point. For the same spin density a coupling goes as 1/S. Against measured couplings, HSE06's median error in size was 7% for nuclei other than transition-metal guests' own, which passed our check, and 39% for those, which missed it: d³ and d⁵ ions were too small, and the d⁷ and d⁸ ions of Co, Ni and Cu too large."], "members": [{"member": "Ga_i, S = 1/2", "note": "never the lowest charge", "HSE06": 2364.0, "DD-PBE0": 2381.0, "r²SCAN": 2269.0, "PBEsol": 1913.0}, {"member": "N_i, S = 1/2", "HSE06": 141.0, "DD-PBE0": 139.0, "r²SCAN": 164.0, "PBEsol": 189.0}], "agreement": {"margin": 1.0, "all methods": {"on_each_member's_sign": {"agree": 2, "disagree": 0}, "on_each_pair's_order": {"agree": 1, "disagree": 0}}, "DD-PBE0 against HSE06": {"on_each_member's_sign": {"agree": 2, "disagree": 0}, "on_each_pair's_order": {"agree": 1, "disagree": 0}, "mean_difference": 7.5, "mean_absolute_difference_as_percent_of_the_mean_size": 0.8, "mean_absolute_difference_in_changes_between_members_as_percent_of_their_mean_size": 0.9}, "r²SCAN against HSE06": {"on_each_member's_sign": {"agree": 2, "disagree": 0}, "on_each_pair's_order": {"agree": 1, "disagree": 0}, "mean_difference": -36.0, "mean_absolute_difference_as_percent_of_the_mean_size": 4.7, "mean_absolute_difference_in_changes_between_members_as_percent_of_their_mean_size": 5.3}, "PBEsol against HSE06": {"on_each_member's_sign": {"agree": 2, "disagree": 0}, "on_each_pair's_order": {"agree": 1, "disagree": 0}, "mean_difference": -202.0, "mean_absolute_difference_as_percent_of_the_mean_size": 19.9, "mean_absolute_difference_in_changes_between_members_as_percent_of_their_mean_size": 22.4}}}, {"quantity": "the principal hyperfine coupling of ¹⁷O, for the shell and along the axis where it's largest in HSE06, in MHz", "methods_and_checks": ["These are calculated by DFT in VASP, in HSE06, a dielectric-dependent PBE0, r²SCAN and PBEsol, all at HSE06's static structure, with no spin–orbit coupling. Even in the hybrids, a small isotropic part can be off by tens of per cent or more for that reason, as each record's tests on radicals show. Each cell has one k-point. For the same spin density a coupling goes as 1/S. Against measured couplings, HSE06's median error in size was 7% for nuclei other than transition-metal guests' own, which passed our check, and 39% for those, which missed it: d³ and d⁵ ions were too small, and the d⁷ and d⁸ ions of Co, Ni and Cu too large."], "members": [{"member": "Ga_i, S = 1/2", "note": "never the lowest charge", "HSE06": -115.0, "DD-PBE0": -115.0, "r²SCAN": -115.0, "PBEsol": -103.0}, {"member": "N_i, S = 1/2", "HSE06": -73.1, "DD-PBE0": -73.4, "r²SCAN": -80.9, "PBEsol": -64.0}], "agreement": {"margin": 1.0, "all methods": {"on_each_member's_sign": {"agree": 2, "disagree": 0}, "on_each_pair's_order": {"agree": 1, "disagree": 0}}, "DD-PBE0 against HSE06": {"on_each_member's_sign": {"agree": 2, "disagree": 0}, "on_each_pair's_order": {"agree": 1, "disagree": 0}, "mean_difference": -0.15, "mean_absolute_difference_as_percent_of_the_mean_size": 0.2, "mean_absolute_difference_in_changes_between_members_as_percent_of_their_mean_size": 0.7}, "r²SCAN against HSE06": {"on_each_member's_sign": {"agree": 2, "disagree": 0}, "on_each_pair's_order": {"agree": 1, "disagree": 0}, "mean_difference": -3.9, "mean_absolute_difference_as_percent_of_the_mean_size": 4.1, "mean_absolute_difference_in_changes_between_members_as_percent_of_their_mean_size": 18.6}, "PBEsol against HSE06": {"on_each_member's_sign": {"agree": 2, "disagree": 0}, "on_each_pair's_order": {"agree": 1, "disagree": 0}, "mean_difference": 10.5, "mean_absolute_difference_as_percent_of_the_mean_size": 11.2, "mean_absolute_difference_in_changes_between_members_as_percent_of_their_mean_size": 6.9}}}]}